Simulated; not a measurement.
{"formula": "KAgPO4", "space_group": "Pna2_1", "property": "magnetic ground state among collinear orders", "method": {"name": "r²SCAN", "program": "dft", "known_error": "On insulators without a U in our tests, it told rightly whether a magnet has a net moment or is an antiferromagnet in 124 of 135, missed measured ordered moments by 0.4 μB on average, and gave an order to 9 of 22 that really have none. Its competing phases and elements may have used any of our builds. Put on one zero, their energies agreed within 0.13 meV per atom in nine of ten, but about one magnetic run in fifty ended in another state."}, "notes": ["The moments are spins alone, and a site's is that within a sphere whose radius is about 0.4 of its atom's shortest bond.", "A label such as O1 counts that element's sites, in the structure's order."], "caution": "Some of these results are doubtful; see the notes after them.", "structure": {"cell": {"a": 8.574, "b": 8.916, "c": 5.517}, "sites": [["K", "4a", 0.0113, 0.2122, 0], ["Ag", "4a", 0.1632, 0.4484, 0.4494], ["P", "4a", 0.2306, 0.5486, 0.9712], ["O", "4a", 0.0691, 0.5284, 0.1152], ["O", "4a", 0.1512, 0.0363, 0.6799], ["O", "4a", 0.2331, 0.6928, 0.8273], ["O", "4a", 0.25, 0.4104, 0.8036]], "relaxed_in": "r²SCAN", "starting_structure": "a guess, made by putting other elements into another crystal's structure, and relaxing or resizing it with learned potentials"}, "values": {"magnetic_order": "antiferromagnetic", "kind_of_order_is_decided_in_this_method": true, "net_moment_μB_per_formula_unit": 0.0, "site_moments_μB": {"Ag": [0.26, -0.26], "O1": [0.03, -0.03], "O2": [0.07, -0.07], "O4": [0.06, -0.06]}, "list_of_orders": [{"order": "the ground state's order (spins opposed in all of the Ag–Ag pairs at 4.04 Å and all at 5.44 Å)", "energy_meV_per_magnetic_atom": -17.2}, {"order": "spins opposed in all of the Ag–Ag pairs at 4.04 Å and half at 5.44 Å", "energy_meV_per_magnetic_atom": -17.2}, {"order": "spins opposed in all of the Ag–Ag pairs at 4.04 Å and none at 5.44 Å", "energy_meV_per_magnetic_atom": -16.9}, {"order": "no moments", "energy_meV_per_magnetic_atom": 0}]}, "ground_state": {"method": "r²SCAN", "program": "dft", "energy_above_hull_meV_per_atom": 11}, "notes_on_the_results": {"notes": ["By their coarse meshes of k-points, the list's energies can be several meV off.", "Spins are opposed in all of the Ag–Ag pairs at 4.04 Å and in all at 5.45 Å. The spins form alternating (001) layers, 2.8 Å apart.", "This is the lowest state found from 13 collinear starts. The list's distances and energies, per Ag, are from rougher runs with fewer k-points, on the structure relaxed from parallel spins. With the two compared states relaxed and with the full k-points, this state lies 17.5 meV per Ag below the state without moments. In the list, the state at 0 is a metal.", "In r²SCAN, a gap as narrow as this crystal's is often half the real one, or less."]}}